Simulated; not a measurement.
{"material": "Fm-3m ThSe(100) on Fm-3m K₂S(110)", "family": "metals on semiconductors and insulators", "design": {"substrate": "K2S", "film": "ThSe", "fit": 1}, "method": "One abrupt interface between two stoichiometric slabs in vacuum, at 0 K, with the film strained to the substrate. Indices are on the axes of each space group's standard setting. Each crystal was relaxed beforehand in r²SCAN+rVV10 in VASP. The learned potential PET-MAD ranked its faces and endings, and with D3 chose the arrangement, and but for magnetic metals and some other magnets set the film's thinning and inner displacements and each slab's far face, which DFT holds as they are. r²SCAN+rVV10 in our DFT code (PAW, 480 eV, dipole correction) relaxed up to 6 Å on each side of the interface, and the same atoms of each slab alone, for up to three pairs of endings. The values are those of the pair with the highest work of separation less the cost of its two cuts, which is the potential's less what the bare slabs gain in DFT. Band edges are those of the unstrained bulk crystals in HSE06, plus any spin–orbit shift from r²SCAN in VASP, lined up by the atoms' potentials in each slab's middle, and followed to the interface along any field there.", "check_against_measurements": {"summary": "The barriers were compared with published measurements on 249 pairs, whatever face was measured and with a pair's two barriers related by its measured gap, and were 0.45 eV off for electrons and 0.53 for holes (root mean square), with the largest misses on wide gaps. Their differences between two substrates under one metal beat predicting none, though for electrons only narrowly without the gaps of over 5 eV, but those between two metals on one substrate didn't: they were 0.44 eV off against 0.38, though 70% of those measured at 0.2 eV or more had the right sign. The works were compared with those of 62 pairs, mostly from liquid drops on ceramics or glass and then raised by 28% (the median by which the solid metals' calculated surface energies exceed their liquids' measured surface tensions), and were 0.76 J/m² too high on average, most of all on nitrides, SiC and diamond, and their differences were worse than predicting none (1.04 against 0.54 J/m²). The dipole is unchecked. Where two metals' barriers were calculated to differ by 0.65 eV or more, the measured difference was typically a third of that, so a ranking of metals is the calculation's, and may not hold in real contacts. The 25 electron barriers that were calculated at 0.6 eV or less, with 1.5 eV or more for holes, were 0.5 eV too low on average. About a fifth of the library was added after this comparison: most of its magnets, ordered alloys and semimetals, every crystal of over 24 atoms, and those with Pr, Nd or a noble gas. Eleven electron barriers with those metals, seven of them Cr's, were then 0.77 eV off, or 0.43 without Cr on BN, which was 2.2 eV too low. Three more were stopped unfinished.", "properties": {"electron barrier": {"bar": "missed, with an error in a change of substrate of 0.63 eV, against a bar of 0.40 and 1.31 for predicting no change", "least_change_taken_as_resolved": "0.65 eV"}, "hole barrier": {"bar": "missed, with an error in a change of substrate of 0.80 eV, against a bar of 0.40 and 1.71 for predicting no change", "least_change_taken_as_resolved": "0.8 eV"}}, "failed": {"a barrier's change between two metals on one substrate": "an error of 0.44 eV, against a bar of 0.40 and 0.38 for predicting no change", "work of separation": "an error in a change of 1.04 J/m², against a bar of 0.45 and 0.54 for predicting no change"}}, "known_limit": "Against measurements of liquid metals on crystals with a gap, this method's works of separation did worse than predicting no change. They are those of ideal, clean faces, and can be many times the measured ones, above all on diamond, SiC and nitrides. Our DFT code often warns that a k-mesh, which is shifted off Γ, lacks the crystal's symmetry. For 107 bulk crystals with that warning, the HSE06 gaps were within 0.1 eV of VASP's. Its effect on the slabs is untested.", "warnings": ["Nothing tests how far the two crystals would react in time, or whether this interface could be grown. Other faces, endings or oxygen contents can give very different values."], "caution": "Some of these results are doubtful; see the notes after them.", "substrate": {"formula": "K2S", "space_group": "Fm-3m", "lattice_lengths_A": [7.365, 7.365, 7.365], "face": "(110)", "cells_in_the_ending": 1, "outer_planes_before_relaxing": "K₂S, K₂S at 2.6 Å", "on_the_relaxed_bare_face": "each element's outermost atom lies at a depth of 0.0 Å for K and 0.2 Å for S", "hse06_gap_eV": 3.36, "r2scan_rvv10_gap_without_spin_orbit_coupling_eV": 2.68, "spin_orbit_coupling_included": false, "bare_ionisation_energy_eV": 4.54, "bare_electron_affinity_eV": 1.19}, "film": {"formula": "ThSe", "space_group": "Fm-3m", "lattice_lengths_A": [5.926, 5.926, 5.926], "face": "(100)", "cells_in_the_ending": 1, "outer_planes_before_relaxing": "ThSe, ThSe at 3.0 Å", "on_the_relaxed_bare_face": "each element's outermost atom lies at a depth of 0.0 Å for Se and 0.7 Å for Th", "note": "The lattice lengths are the unstrained crystal's, and the bare levels the strained film's.", "bare_work_function_eV": 2.78}, "fit": "9 cells of ThSe(100) on 4 of K₂S(110), with [01-2] along [1-1-1], in 153.4 Å² and 156 atoms; the film is strained by +1.5% and −4.3% in the plane and +0.9% along its normal", "values": {"electron_barrier_eV": 0.23, "hole_barrier_eV": 3.13, "work_of_separation_J_per_m2": 0.57, "shortest_distance_across_A": 2.93, "interface_dipole_eV": 1.37}, "standard_errors": {"electron_barrier_eV": 0.2, "hole_barrier_eV": 0.2, "interface_dipole_eV": 0.2}, "definitions": {"electron_barrier_eV": "The substrate's conduction edge less the Fermi level.", "hole_barrier_eV": "The Fermi level less the substrate's valence edge.", "work_of_separation_J_per_m2": "The energy to part the interface into two relaxed slabs, with the film still strained.", "shortest_distance_across_A": "The shortest distance between an atom of the substrate and one of the film.", "interface_dipole_eV": "How far joining raises the film's levels against the substrate's, from where a common vacuum level puts them.", "standard_errors": "Rough allowances for tied endings, a field in a slab, charge in r²SCAN's bands or a semimetal's gap on the k-mesh. They aren't statistical, and leave out the method's own error."}, "search": ["the learned potential PET-MAD, with D3's dispersion, relaxed 32 placings, and has a work of separation of 0.55 J/m² for this one", "K₂S ends, before relaxing and in one cell of its face, in K₂S, K₂S at 2.6 Å", "ThSe ends, before relaxing and in one cell of its face, in ThSe, ThSe at 3.0 Å"], "other_endings": [], "bonding": "shortest distance across 2.93 Å (Th–S, the film's atom first); contacts within 1.17 times their covalent radii and 0.7 Å of both atoms' shortest: Th–S 2.6 per nm² at 2.93–3.08 Å, Se–K 5.9 per nm² at 3.12–3.76 Å, Th–K 2.6 per nm² at 3.66–3.69 Å", "structure": {"cell_A": [[10.416, 7.365, 0.0], [-10.416, 7.365, 0.0], [0.0, 0.0, 43.2]], "symbols": "K K S K K S K K S K K S K K S K K S K K S K K S K K S K K S K K S K K S K K S K K S K K S K K S K K S K K S K K S K K S K K S K K S K K S K K S K K S K K S K K S K K S Th Se Th Se Th Se Th Se Th Se Th Se Th Se Th Se Th Se Th Se Th Se Th Se Th Se Th Se Th Se Th Se Th Se Th Se Th Se Th Se Th Se Th Se Th Se Th Se Th Se Th Se Th Se Th Se Th Se Th Se Th Se Th Se Th Se Th Se Th Se Th Se", "substrate_atoms": 84, "positions_from_the_learned_potential_A": [[-2.61, 9.08, 7.6], [7.81, 5.66, 7.6], [-5.21, 7.36, 7.77], [5.2, 5.51, 10.23], [-5.21, 9.23, 10.23], [-2.61, 11.05, 10.12], [-2.6, 9.21, 12.78], [-2.6, 12.89, 12.78], [-5.21, 7.37, 12.78], [5.21, 5.52, 15.39], [-5.21, 9.21, 15.39], [-2.6, 11.05, 15.39], [-2.6, 9.21, 17.99], [7.81, 5.52, 17.99], [-5.21, 7.37, 17.99], [5.14, 5.43, 20.53], [-5.2, 9.26, 20.52], [-2.6, 11.05, 20.53], [-2.51, 9.29, 23.05], [-2.68, 12.83, 23.04], [-5.1, 7.55, 23.22], [-7.81, 9.08, 7.6], [2.6, 5.66, 7.6], [10.41, 7.36, 7.77], [-0.0, 5.51, 10.23], [-0.0, 1.86, 10.23], [2.6, 3.68, 10.12], [-7.81, 9.21, 12.78], [2.6, 5.52, 12.78], [0.0, 0.0, 12.78], [0.0, 5.52, 15.39], [0.0, 1.84, 15.39], [2.6, 3.68, 15.39], [2.6, 1.84, 17.99], [2.6, 5.52, 17.99], [0.0, 0.0, 17.99], [-0.03, 5.54, 20.53], [-0.04, 1.8, 20.57], [2.52, 3.63, 20.57], [-7.8, 9.13, 23.11], [2.35, 5.48, 23.01], [-0.09, 14.58, 23.22], [2.6, 9.08, 7.6], [-7.81, 5.66, 7.6], [-0.0, 7.36, 7.77], [-0.0, 12.87, 10.23], [-0.0, 9.23, 10.23], [2.6, 11.05, 10.12], [2.6, 9.21, 12.78], [2.6, 12.89, 12.78], [0.0, 7.37, 12.78], [-0.0, 12.89, 15.39], [-0.0, 9.21, 15.39], [2.6, 11.05, 15.39], [2.6, 9.21, 17.99], [-7.81, 5.52, 17.99], [0.0, 7.37, 17.99], [0.01, 12.86, 20.53], [0.08, 9.29, 20.54], [2.69, 11.11, 20.58], [2.86, 9.24, 23.01], [-7.81, 5.62, 23.12], [0.2, 7.73, 23.31], [7.81, 9.08, 7.6], [-2.61, 5.66, 7.6], [5.2, 7.36, 7.77], [-5.21, 5.51, 10.23], [5.2, 9.23, 10.23], [-2.61, 3.68, 10.12], [7.81, 9.21, 12.78], [-2.6, 5.52, 12.78], [5.21, 7.37, 12.78], [-5.21, 5.52, 15.39], [5.21, 9.21, 15.39], [-2.6, 3.68, 15.39], [-2.6, 1.84, 17.99], [-2.6, 5.52, 17.99], [5.21, 7.37, 17.99], [-5.17, 5.57, 20.59], [5.24, 9.19, 20.52], [-2.61, 3.68, 20.7], [7.77, 9.02, 23.16], [-2.55, 5.72, 23.16], [5.0, 6.99, 23.29], [0.35, 11.47, 34.95], [3.25, 11.88, 35.6], [3.22, 11.93, 32.47], [0.32, 11.52, 32.07], [0.29, 11.52, 28.9], [3.17, 11.93, 29.54], [3.22, 11.94, 26.67], [0.33, 11.43, 25.76], [-1.96, 8.2, 34.95], [0.93, 8.61, 35.6], [0.9, 8.66, 32.47], [-1.99, 8.25, 32.07], [-1.95, 8.27, 29.01], [0.96, 8.67, 29.28], [0.71, 8.47, 26.13], [-2.15, 8.21, 25.99], [-4.28, 4.93, 34.95], [-1.38, 5.34, 35.6], [-1.41, 5.38, 32.47], [-4.31, 4.97, 32.07], [-4.35, 4.92, 28.98], [-1.49, 5.39, 29.53], [-1.34, 5.38, 26.65], [-4.28, 4.87, 25.85], [7.3, 6.56, 34.95], [-0.22, 14.34, 35.6], [-0.26, 14.39, 32.47], [7.27, 6.61, 32.07], [7.23, 6.58, 29.0], [-0.28, 14.39, 29.28], [-0.19, 14.4, 26.09], [7.4, 6.62, 25.97], [-5.43, 10.66, 34.95], [-2.54, 11.06, 35.6], [-2.57, 11.11, 32.47], [-5.47, 10.7, 32.07], [-5.45, 10.69, 28.9], [-2.58, 11.11, 29.52], [-2.57, 11.1, 26.63], [-5.48, 10.73, 25.75], [-7.75, 7.38, 34.95], [-4.85, 7.79, 35.6], [-4.89, 7.84, 32.47], [-7.78, 7.43, 32.07], [-7.77, 7.43, 28.99], [-4.86, 7.82, 29.28], [-4.98, 7.76, 26.09], [-7.79, 7.4, 25.91], [3.83, 9.02, 34.95], [6.72, 9.43, 35.6], [6.69, 9.48, 32.47], [3.79, 9.07, 32.07], [3.86, 9.09, 29.05], [6.75, 9.45, 29.54], [6.62, 9.44, 26.67], [3.66, 9.13, 26.03], [1.51, 5.75, 34.95], [4.41, 6.15, 35.6], [4.37, 6.2, 32.47], [1.48, 5.79, 32.07], [1.4, 5.76, 29.05], [4.31, 6.18, 29.27], [4.55, 6.32, 26.11], [1.61, 5.67, 26.04], [-0.8, 2.47, 34.95], [2.09, 2.88, 35.6], [2.06, 2.93, 32.47], [-0.84, 2.52, 32.07], [-0.81, 2.55, 28.98], [2.09, 2.92, 29.53], [2.06, 2.86, 26.66], [-0.87, 2.58, 25.85]], "relaxed_positions_A": [[-2.61, 9.08, 7.6], [7.81, 5.66, 7.6], [-5.21, 7.36, 7.77], [5.2, 5.51, 10.23], [-5.21, 9.23, 10.23], [-2.61, 11.05, 10.12], [-2.6, 9.21, 12.78], [-2.6, 12.89, 12.78], [-5.21, 7.37, 12.78], [5.21, 5.52, 15.39], [-5.21, 9.21, 15.39], [-2.6, 11.05, 15.39], [-2.6, 9.21, 17.99], [7.81, 5.52, 17.99], [-5.21, 7.37, 17.99], [5.13, 5.43, 20.56], [-5.2, 9.25, 20.58], [-2.6, 11.05, 20.51], [-2.48, 9.27, 23.07], [-2.71, 12.85, 23.07], [-5.1, 7.55, 23.26], [-7.81, 9.08, 7.6], [2.6, 5.66, 7.6], [10.41, 7.36, 7.77], [-0.0, 5.51, 10.23], [-0.0, 1.86, 10.23], [2.6, 3.68, 10.12], [-7.81, 9.21, 12.78], [2.6, 5.52, 12.78], [0.0, 0.0, 12.78], [0.0, 5.52, 15.39], [0.0, 1.84, 15.39], [2.6, 3.68, 15.39], [2.6, 1.84, 17.99], [2.6, 5.52, 17.99], [0.0, 0.0, 17.99], [-0.03, 5.57, 20.59], [-0.04, 1.81, 20.62], [2.52, 3.63, 20.54], [-7.8, 9.12, 23.12], [2.34, 5.51, 23.02], [-0.09, 14.58, 23.26], [2.6, 9.08, 7.6], [-7.81, 5.66, 7.6], [-0.0, 7.36, 7.77], [-0.0, 12.87, 10.23], [-0.0, 9.23, 10.23], [2.6, 11.05, 10.12], [2.6, 9.21, 12.78], [2.6, 12.89, 12.78], [0.0, 7.37, 12.78], [0.0, 12.89, 15.39], [0.0, 9.21, 15.39], [2.6, 11.05, 15.39], [2.6, 9.21, 17.99], [-7.81, 5.52, 17.99], [0.0, 7.37, 17.99], [0.0, 12.86, 20.58], [0.08, 9.3, 20.56], [2.69, 11.11, 20.55], [2.88, 9.22, 23.02], [-7.82, 5.63, 23.13], [0.21, 7.76, 23.3], [7.81, 9.08, 7.6], [-2.61, 5.66, 7.6], [5.2, 7.36, 7.77], [-5.21, 5.51, 10.23], [5.2, 9.23, 10.23], [-2.61, 3.68, 10.12], [7.81, 9.21, 12.78], [-2.6, 5.52, 12.78], [5.21, 7.37, 12.78], [-5.21, 5.52, 15.39], [5.21, 9.21, 15.39], [-2.6, 3.68, 15.39], [-2.6, 1.84, 17.99], [-2.6, 5.52, 17.99], [5.21, 7.37, 17.99], [-5.17, 5.57, 20.63], [5.24, 9.17, 20.59], [-2.6, 3.68, 20.65], [7.81, 9.03, 23.16], [-2.61, 5.7, 23.15], [5.0, 6.98, 23.29], [0.35, 11.45, 34.93], [3.25, 11.86, 35.57], [3.21, 11.91, 32.44], [0.32, 11.5, 32.04], [0.31, 11.49, 28.97], [3.19, 11.92, 29.5], [3.2, 11.91, 26.59], [0.32, 11.45, 25.78], [-1.96, 8.18, 34.93], [0.93, 8.58, 35.57], [0.9, 8.63, 32.44], [-2.0, 8.22, 32.04], [-1.99, 8.24, 29.04], [0.91, 8.63, 29.35], [0.78, 8.53, 26.22], [-2.09, 8.2, 26.02], [-4.28, 4.9, 34.93], [-1.38, 5.31, 35.57], [-1.42, 5.36, 32.44], [-4.31, 4.95, 32.04], [-4.33, 4.94, 29.04], [-1.44, 5.37, 29.5], [-1.37, 5.35, 26.59], [-4.3, 4.91, 25.92], [7.3, 6.54, 34.93], [-0.23, 14.31, 35.57], [-0.26, 14.36, 32.44], [7.26, 6.59, 32.04], [7.25, 6.58, 29.03], [-0.27, 14.36, 29.35], [-0.21, 14.38, 26.19], [7.34, 6.62, 26.01], [-5.43, 10.63, 34.93], [-2.54, 11.04, 35.57], [-2.57, 11.09, 32.44], [-5.47, 10.68, 32.04], [-5.47, 10.69, 28.96], [-2.58, 11.09, 29.49], [-2.58, 11.09, 26.57], [-5.47, 10.72, 25.78], [-7.75, 7.36, 34.93], [-4.85, 7.77, 35.57], [-4.89, 7.81, 32.44], [-7.78, 7.4, 32.04], [-7.79, 7.41, 29.01], [-4.89, 7.82, 29.35], [-4.95, 7.8, 26.19], [-7.79, 7.4, 25.95], [3.82, 8.99, 34.93], [6.72, 9.4, 35.57], [6.68, 9.45, 32.44], [3.79, 9.04, 32.04], [3.8, 9.06, 29.05], [6.7, 9.44, 29.51], [6.64, 9.46, 26.6], [3.73, 9.1, 26.03], [1.51, 5.72, 34.93], [4.4, 6.13, 35.57], [4.37, 6.18, 32.44], [1.48, 5.77, 32.04], [1.46, 5.75, 29.05], [4.35, 6.18, 29.35], [4.48, 6.28, 26.21], [1.54, 5.71, 26.03], [-0.81, 2.45, 34.93], [2.09, 2.86, 35.57], [2.06, 2.9, 32.44], [-0.84, 2.49, 32.04], [-0.83, 2.51, 29.03], [2.07, 2.9, 29.5], [2.07, 2.9, 26.59], [-0.85, 2.54, 25.9]], "largest_force_eV_per_A": 0.022}, "notes_on_the_results": {"warnings": ["The Fermi level has reached r²SCAN's own conduction band, whose carriers hold it back, so the barriers are less sure. The edges are read just behind the relaxed atoms."]}, "run_times": ["structure search with the learned potential PET-MAD and D3 (156 atoms): 212 s on 16 vCPUs (AMD EPYC).", "r²SCAN+rVV10 potentials and edges of a bulk crystal in our DFT code (3 atoms): 11 s on 16 vCPUs (AMD EPYC).", "HSE06 band edges of a bulk crystal in our DFT code (3 atoms): 8 s on 16 vCPUs (AMD EPYC).", "r²SCAN+rVV10 relaxation of a slab in our DFT code, 3 runs (72 to 156 atoms): 44 to 1,268 s each on 16 vCPUs (AMD EPYC).", "r²SCAN+rVV10 single point of a slab in our DFT code (156 atoms): 481 s on 60 vCPUs (Intel Xeon).", "r²SCAN+rVV10 single point of a slab in our DFT code, 2 runs (72 to 84 atoms): 132 to 312 s each on 16 vCPUs (AMD EPYC)."]}